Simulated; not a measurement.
{"material": "I4/mmm Y₂BiO₂(001) on Fm-3m MgSe(100)", "family": "metals on semiconductors and insulators", "design": {"substrate": "MgSe", "film": "Y2BiO2", "fit": 1}, "method": "One abrupt interface between two stoichiometric slabs in vacuum, at 0 K, with the film strained to the substrate. Indices are on the axes of each space group's standard setting. Each crystal was relaxed beforehand in r²SCAN+rVV10 in VASP. The learned potential PET-MAD ranked its faces and endings, and with D3 chose the arrangement, and but for magnetic metals and some other magnets set the film's thinning and inner displacements and each slab's far face, which DFT holds as they are. r²SCAN+rVV10 in our DFT code (PAW, 480 eV, dipole correction) relaxed up to 6 Å on each side of the interface, and the same atoms of each slab alone, for up to three pairs of endings. The values are those of the pair with the highest work of separation less the cost of its two cuts, which is the potential's less what the bare slabs gain in DFT. Band edges are those of the unstrained bulk crystals in HSE06, plus any spin–orbit shift from r²SCAN in VASP, lined up by the atoms' potentials in each slab's middle, and followed to the interface along any field there.", "check_against_measurements": {"summary": "The barriers were compared with published measurements on 249 pairs, whatever face was measured and with a pair's two barriers related by its measured gap, and were 0.45 eV off for electrons and 0.53 for holes (root mean square), with the largest misses on wide gaps. Their differences between two substrates under one metal beat predicting none, though for electrons only narrowly without the gaps of over 5 eV, but those between two metals on one substrate didn't: they were 0.44 eV off against 0.38, though 70% of those measured at 0.2 eV or more had the right sign. The works were compared with those of 62 pairs, mostly from liquid drops on ceramics or glass and then raised by 28% (the median by which the solid metals' calculated surface energies exceed their liquids' measured surface tensions), and were 0.76 J/m² too high on average, most of all on nitrides, SiC and diamond, and their differences were worse than predicting none (1.04 against 0.54 J/m²). The dipole is unchecked. Where two metals' barriers were calculated to differ by 0.65 eV or more, the measured difference was typically a third of that, so a ranking of metals is the calculation's, and may not hold in real contacts. The 25 electron barriers that were calculated at 0.6 eV or less, with 1.5 eV or more for holes, were 0.5 eV too low on average. About a fifth of the library was added after this comparison: most of its magnets, ordered alloys and semimetals, every crystal of over 24 atoms, and those with Pr, Nd or a noble gas. Eleven electron barriers with those metals, seven of them Cr's, were then 0.77 eV off, or 0.43 without Cr on BN, which was 2.2 eV too low. Three more were stopped unfinished.", "properties": {"electron barrier": {"bar": "missed, with an error in a change of substrate of 0.63 eV, against a bar of 0.40 and 1.31 for predicting no change", "least_change_taken_as_resolved": "0.65 eV"}, "hole barrier": {"bar": "missed, with an error in a change of substrate of 0.80 eV, against a bar of 0.40 and 1.71 for predicting no change", "least_change_taken_as_resolved": "0.8 eV"}}, "failed": {"a barrier's change between two metals on one substrate": "an error of 0.44 eV, against a bar of 0.40 and 0.38 for predicting no change", "work of separation": "an error in a change of 1.04 J/m², against a bar of 0.45 and 0.54 for predicting no change"}}, "warnings": ["Nothing tests how far the two crystals would react in time, or whether this interface could be grown. Other faces, endings or oxygen contents can give very different values."], "caution": "Some of these results are doubtful; see the notes after them.", "substrate": {"formula": "MgSe", "space_group": "Fm-3m", "lattice_lengths_A": [5.451, 5.451, 5.451], "face": "(100)", "cells_in_the_ending": 1, "outer_planes_before_relaxing": "MgSe, MgSe at 2.7 Å", "on_the_relaxed_bare_face": "each element's outermost atom lies at a depth of 0.0 Å for Se and 0.2 Å for Mg", "hse06_gap_eV": 2.54, "r2scan_rvv10_gap_without_spin_orbit_coupling_eV": 2.47, "spin_orbit_coupling_included": true, "bare_ionisation_energy_eV": 5.51, "bare_electron_affinity_eV": 2.98}, "film": {"formula": "Y2BiO2", "space_group": "I4/mmm", "lattice_lengths_A": [3.855, 3.855, 13.401], "face": "(001)", "cells_in_the_ending": 1, "outer_planes_before_relaxing": "Y, O₂ at 1.1 Å, Y at 2.2 Å", "on_the_relaxed_bare_face": "each element's outermost atom lies at a depth of 0.0 Å for Y, 1.0 Å for O and 4.2 Å for Bi", "note": "The lattice lengths are the unstrained crystal's, and the bare levels the strained film's.", "bare_work_function_eV": 4.06}, "fit": "1 cell of Y₂BiO₂(001) on 1 of MgSe(100), with [100] along [011], in 14.9 Å² and 24 atoms; the film is strained by +0.0% and +0.0% in the plane and +0.2% along its normal", "values": {"electron_barrier_eV": -0.31, "hole_barrier_eV": 2.85, "work_of_separation_J_per_m2": 1.17, "shortest_distance_across_A": 3.22, "interface_dipole_eV": 1.39}, "standard_errors": {"electron_barrier_eV": 0.31, "hole_barrier_eV": 0.31, "interface_dipole_eV": 0.31}, "definitions": {"electron_barrier_eV": "The substrate's conduction edge less the Fermi level.", "hole_barrier_eV": "The Fermi level less the substrate's valence edge.", "work_of_separation_J_per_m2": "The energy to part the interface into two relaxed slabs, with the film still strained.", "shortest_distance_across_A": "The shortest distance between an atom of the substrate and one of the film.", "interface_dipole_eV": "How far joining raises the film's levels against the substrate's, from where a common vacuum level puts them.", "standard_errors": "Rough allowances for tied endings, a field in a slab, charge in r²SCAN's bands or a semimetal's gap on the k-mesh. They aren't statistical, and leave out the method's own error."}, "search": ["the learned potential PET-MAD, with D3's dispersion, relaxed 32 placings of 2 pairs of endings, and has a work of separation of 1.53 J/m² for this one", "MgSe ends, before relaxing and in one cell of its face, in MgSe, MgSe at 2.7 Å", "Y₂BiO₂ ends, before relaxing and in one cell of its face, in Y, O₂ at 1.1 Å, Y at 2.2 Å"], "other_endings": ["in the same DFT with Y₂BiO₂ ending in Bi, Y at 2.2 Å, which ranks 0.61 J/m² behind: electron barrier 2.06 eV, hole barrier 0.47 eV, dipole +0.23 eV and work of separation 0.56 J/m², with a bare work function of 5.27 eV for Y₂BiO₂ and Bi–Mg nearest across (its joined cell's furthest atom, of Bi, moved 0.14 Å)"], "bonding": "shortest distance across 3.22 Å (Y–Se, the film's atom first); contacts within 1.17 times their covalent radii and 0.7 Å of both atoms' shortest: Y–Se 13.5 per nm² at 3.22 Å, Y–Mg 13.5 per nm² at 3.44 Å", "structure": {"cell_A": [[3.854, 0.0, 0.0], [0.0, 3.854, 0.0], [0.0, 0.0, 44.8]], "symbols": "Mg Se Mg Se Mg Se Mg Se Mg Se Mg Se Mg Se Bi Y O O Y Bi Y O O Y", "substrate_atoms": 14, "positions_from_the_learned_potential_A": [[0.01, 3.85, 7.35], [1.93, 1.92, 7.14], [1.93, 1.93, 9.88], [3.85, 3.85, 9.98], [0.0, 3.85, 12.67], [1.93, 1.93, 12.67], [1.93, 1.93, 15.4], [0.0, 3.85, 15.4], [0.0, 3.85, 18.12], [1.93, 1.93, 18.12], [1.93, 1.93, 20.74], [0.01, 0.0, 20.95], [0.0, 0.0, 23.51], [1.93, 1.93, 24.02], [1.93, 3.85, 37.66], [3.85, 1.92, 35.19], [1.93, 1.92, 34.07], [0.0, 3.85, 34.07], [1.93, 3.85, 32.99], [0.01, 1.92, 30.78], [1.93, 3.85, 28.69], [0.0, 3.85, 27.46], [1.93, 1.93, 27.51], [0.0, 1.92, 26.49]], "relaxed_positions_A": [[0.01, 3.85, 7.35], [1.93, 1.92, 7.14], [1.93, 1.93, 9.88], [3.85, 3.85, 9.98], [0.0, 3.85, 12.67], [1.93, 1.93, 12.67], [1.93, 1.93, 15.4], [0.0, 3.85, 15.4], [0.0, 3.85, 18.12], [1.93, 1.93, 18.12], [1.93, 1.93, 20.92], [0.0, 0.0, 20.86], [0.0, 0.0, 23.5], [1.93, 1.93, 23.77], [1.92, 3.86, 37.56], [3.85, 1.93, 35.1], [1.92, 1.93, 33.98], [-0.01, 3.86, 33.98], [1.92, 3.86, 32.89], [0.0, 1.93, 30.68], [1.93, 3.86, 28.55], [0.0, 3.86, 27.38], [1.93, 1.93, 27.36], [0.0, 1.93, 26.35]], "largest_force_eV_per_A": 0.049}, "notes_on_the_results": {"known_limit": "Against measurements of liquid metals on crystals with a gap, this method's works of separation did worse than predicting no change. They are those of ideal, clean faces, and can be many times the measured ones, above all on diamond, SiC and nitrides. Our DFT code often warns that a k-mesh, which is shifted off Γ, lacks the crystal's symmetry. For 107 bulk crystals with that warning, the HSE06 gaps were within 0.1 eV of VASP's. Its effect on the slabs is untested. ", "warnings": ["The Fermi level has reached r²SCAN's own conduction band, whose carriers hold it back, so the barriers are less sure. The edges are read just behind the relaxed atoms.", "A negative barrier's size isn't reliable, since the edges were corrected after the charge had settled, and the k-mesh misses the band's extremum. It means that there is little or no barrier, and that the other is about the gap."]}, "run_times": ["structure search with the learned potential PET-MAD and D3 (24 atoms): 74 s on 16 vCPUs (AMD EPYC).", "r²SCAN+rVV10 potentials and edges of a bulk crystal in our DFT code (2 atoms): 5 s on 16 vCPUs (AMD EPYC).", "HSE06 band edges of a bulk crystal in our DFT code (2 atoms): 6 s on 16 vCPUs (AMD EPYC).", "r²SCAN+rVV10 relaxation of a slab in our DFT code, 5 runs (10 to 24 atoms): 19 to 77 s each on 16 vCPUs (AMD EPYC, Intel Xeon).", "r²SCAN+rVV10 single point of a slab in our DFT code, 5 runs (10 to 24 atoms): 13 to 60 s each on 16 vCPUs (AMD EPYC, Intel Xeon)."]}